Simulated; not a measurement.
{"formula": "Ra2GeF8", "space_group": "C2/m", "property": "effective masses", "method": {"name": "r²SCAN without spin–orbit coupling or phonons, as the bare bands' conductivity masses, averaged over each edge's carriers at 300 K", "program": "The DFT code and BoltzTraP2 26.3.1"}, "notes": ["A carrier's mass is the harmonic mean over directions.", "The distance to the next band is the least at one k-point, among the states within 0.1 eV of the edge.", "Spin–orbit coupling on its heavy atoms can change the masses markedly.", "Values are capped at 50 mₑ. A heavier mass is only rough, and the interpolation's noise can make it far too light.", "Coordinates of k are in the reciprocal axes of the conventional cell.", "The remaining notes are on the crystal's structure and ground state.", "Nearly all the compounds of Ra from which the hull is built are copies of like elements' compounds, so a missing competing phase is likelier than usual.", "The gap of a halide in r²SCAN is typically 25 to 35% too narrow, by our tests."], "caution": "Some of these results are doubtful; see the notes after them.", "structure": {"cell": {"a": 6.335, "b": 15.464, "c": 4.743, "beta": 129.53}, "sites": [["Ra", "4g", 0, 0.3408, 0], ["Ge", "2a", 0, 0, 0], ["F", "4h", 0, 0.2428, 0.5], ["F", "4i", 0.2174, 0, 0.8768], ["F", "8j", 0.2114, 0.0844, 0.3225]], "relaxed_in": "r²SCAN", "starting_structure": "a guess, made by putting other elements into another crystal's structure, with its cell estimated from like compounds, by learned potentials and a fit to DFT's volumes"}, "values": {"electron_mass_mₑ": 0.51, "electron_masses_by_direction_mₑ": {"at 11° from a": 0.5, "along b": 0.51, "at 11° from the normal to the ab plane": 0.53}, "electron_density_of_states_mass_mₑ": 0.5, "effective_density_of_conduction_states_at_300_K_per_cm3": 8.9e+18, "conduction_bottom_at": "Γ", "distance_to_the_next_conduction_band_eV": 1.99, "hole_mass_mₑ": 7.2, "hole_masses_by_direction_mₑ": {"at 7° from a": 3.2, "at 7° from the normal to the ab plane": 12, "along b": "over 50"}, "hole_density_of_states_mass_mₑ": 18, "effective_density_of_valence_states_at_300_K_per_cm3": 1.9e+21, "valence_top_at": "zone-boundary point k = (0, 1, 0)", "distance_to_the_next_valence_band_eV": 0.0}, "ground_state": {"method": "r²SCAN", "program": "dft", "energy_above_hull_meV_per_atom": 15, "magnetic_order": "none"}, "notes_on_the_results": {"notes": ["The valence band comes within 0.02 eV of its top at Γ too.", "Holes, whose edge lies at the zone-boundary point k = (0, 1, 0): 3.18 mₑ at 7° from a, 11.8 at 7° from the normal to the ab plane and 59 along b, with a harmonic mean of 7.22. Their band comes within 0.02 eV of that edge at Γ, where the gap counts as direct. Their density-of-states mass, with all bands and valleys, is 17.7 mₑ. At the edge's own wavevector, the next band lies 0.22 eV lower. Among the states within 0.1 eV of the edge, that vertical distance falls to zero."], "on_the_method": {"known_error": "We have no test on bands as narrow as its holes', whose masses depend strongly on the functional, and whose real carriers often hop as small polarons, while in our tests the electrons' masses of 12 semiconductors were 8% off HSE06's."}}, "run_times": {"this_property": ["r²SCAN single point with band energies, 5 runs (11 atoms, 60 k-points): from 12 s (bands at 100 k-points) to 30 s (bands at 269 k-points) on 16 vCPUs (Intel Xeon), summing to 1.9 min.", "r²SCAN single point with band energies (11 atoms, 60 k-points, bands at 1 k-point): 23 s on 4 vCPUs (Intel Xeon).", "BoltzTraP2, band interpolation and Boltzmann transport (11 atoms, 7 bands, 628 irreducible k-points): 8 s on 4 vCPUs (AMD EPYC).", "Together these used 33 vCPU-minutes."]}}